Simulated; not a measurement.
{"formula": "Sc10In3Bi3", "space_group": "P-62m", "property": "plasma frequency and Fermi velocity", "method": {"name": "r²SCAN", "program": "The DFT code and BoltzTraP2 26.3.1", "known_error": "In our tests on 28 metals, its plasma frequencies missed the measured ones by 13% in the median and were mostly too high, most of all in the magnets Fe and FeSn, at 1.7 and 2.6 times the measured."}, "notes": ["BoltzTraP2 interpolated the bands from 832 irreducible k-points. The sums over the Fermi surface are at 300 K, without spin–orbit coupling. The plasma frequency is Drude's, unscreened. All electrons are taken to have one mean free path λ, which isn't calculated. Correlations that make electrons heavier are left out.", "These are the figures of the magnetic order that is given, and can change much with that order."], "caution": "The crystal's structure or ground state is in some doubt; see the notes after the results.", "structure": {"cell": {"a": 8.503, "c": 6.156}, "sites": [["Sc", "3f", 0.2362, 0, 0], ["Sc", "3g", 0.7661, 0, 0.5], ["Sc", "4h", "1/3", "2/3", 0.2417], ["In", "3f", 0.608, 0, 0], ["Bi", "3g", 0.3957, 0, 0.5]], "relaxed_in": "r²SCAN", "starting_structure": "a guess, made by putting other elements into another crystal's structure, and relaxing or resizing it with learned potentials"}, "values": {"plasma_frequency_eV": 1.38, "rms_fermi_velocity_1e5_m_per_s": 2.0, "resistivity_times_mean_free_path_1e-16_ohm_m2": 54.0, "lowest_plasma_frequency_eV": 1.11, "highest_plasma_frequency_eV": 1.5, "resistivity_times_mean_free_path_along_best_axis_1e-16_ohm_m2": 47.2, "resistivity_times_mean_free_path_along_worst_axis_1e-16_ohm_m2": 75.7, "spin_polarisation_of_current_percent": 14}, "ground_state": {"method": "r²SCAN", "program": "dft", "energy_above_hull_meV_per_atom": 1, "magnetic_order": "ferromagnetic", "kind_of_order_is_decided_in_this_method": false}, "notes_on_the_results": {"notes": ["The plasma frequency is 1.50 eV in the ab plane and 1.11 along c, with a root mean square of 1.38.", "The resistivity times λ is 47.2 × 10⁻¹⁶ Ω m² in the ab plane and 75.7 along c, with a harmonic mean of 54.0.", "The mean plasma frequency is 1.05 eV for the majority spin and 0.91 eV for the minority spin, which add in squares. In these sums the two spins have 0.21 and 0.23 states per eV and atom, with root-mean-square velocities of 2.20 and 1.80 × 10⁵ m/s. With one relaxation time, the current's spin polarisation is 14%, in favour of the majority spin.", "The remaining notes are on the crystal's structure and ground state.", "The magnetic order is undecided, since the lowest states are too close to rank with confidence. DFT often gives a metal weak moments that the real one lacks, so this one's may not be real."]}, "run_times": {"this_property": ["r²SCAN single point with band energies, 10 runs (16 atoms, 288 k-points, spin-polarised): from 54 s (bands at 35 k-points) to 3.2 min (bands at 320 k-points) on 16 vCPUs (AMD EPYC), summing to 22 min.", "BoltzTraP2, band interpolation and Boltzmann transport, 5 runs (16 atoms, 19 bands): from 4 s (128 irreducible k-points) to 15 s (832 irreducible k-points) on 4 vCPUs (AMD EPYC), summing to 35 s.", "Together these used 6.0 vCPU-hours."]}}